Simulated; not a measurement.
{"formula": "FrAl2F7", "space_group": "P2/m", "property": "orbital make-up of the electronic states", "method": {"name": "r²SCAN, with Löwdin's projections of the states", "program": "our DFT code", "known_error": "In our tests on 61 crystals, our DFT code and VASP agreed within 0.05 eV on a centre and 1 point on a share nine times in ten, but another choice of orbitals often changes a share by 10 to 60% of itself, and typically moves a centre by 0.1 eV, or by 0.3 for an early metal's d and 0.7 for a metal's p."}, "notes": ["Our DFT code projects the states on free atoms' orbitals, made orthogonal by Löwdin's method, and our own script averages over energy, so counts and shares are approximate.", "A shell's centre is the mean energy of the middle 80% of its filled states, over all its element's atoms, and its marks are the means around their 10% and 90% points. Its count includes its share of the bonds, so a formally empty shell has one too.", "What a shell has below the lowest energy that is counted, as in the 2s bands of N, O and F, is left out, so its count can be short.", "Energies are from the valence-band top, and states are counted down to −12 eV. A shell may have gaps between its marks, so its centre is a mean and needn't be a level. Weight in a distant band can pull a mark far out, and the centre too.", "The shares of the highest filled and the lowest empty state are means over any states that are degenerate with them. Those within 0.3 eV can differ, since a flatter band nearby can outweigh that state.", "The values leave out spin–orbit coupling.", "The remaining notes are on the crystal's structure and ground state.", "Nearly all the compounds of Fr from which the hull is built are copies of like elements' compounds, so a missing competing phase is likelier than usual.", "The gap of a halide in r²SCAN is typically 25 to 35% too narrow, by our tests."], "caution": "Some of these results are doubtful; see the notes after them.", "values": {"filled_shells": {"Al 3p": {"electrons_per_atom": 0.5, "centre_eV": -3.8, "lower_mark_eV": -5.3, "upper_mark_eV": -1.6}, "F 2p": {"electrons_per_atom": 5.7, "centre_eV": -2.21, "lower_mark_eV": -4.7, "upper_mark_eV": -0.4}}, "shares_within_0.3_eV_of_the_valence_band_top_percent": {"F 2p": 92, "Al 3p": 1, "the rest": 7}, "shares_within_0.3_eV_of_the_conduction_band_bottom_percent": {"Al 3p": 2, "F 2p": 1, "the rest": 97}, "shares_of_the_highest_filled_state_percent": {"F 2p": 91, "the rest": 9}, "shares_of_the_lowest_empty_state_percent": {"the rest": 100}}, "structure": {"cell": {"a": 5.819, "b": 3.673, "c": 7.378, "beta": 104.68}, "sites": [["Fr", "1a", 0, 0, 0], ["Al", "2n", 0.3149, 0.5, 0.5985], ["F", "1f", 0, 0.5, 0.5], ["F", "2m", 0.312, 0, 0.5867], ["F", "2n", 0.299, 0.5, 0.8267], ["F", "2n", 0.3586, 0.5, 0.3553]], "relaxed_in": "r²SCAN", "starting_structure": "a guess, made by putting other elements into another crystal's structure, with its cell estimated from like compounds, by learned potentials and a fit to DFT's volumes"}, "ground_state": {"method": "r²SCAN", "program": "our DFT code", "energy_above_hull_meV_per_atom": 39, "magnetic_order": "none"}, "notes_on_the_results": {"notes": ["The rest of the states lies in shells that aren't named, such as most elements' outer s, or in no orbital, as between the atoms. At the conduction-band bottom it is so large that the named shells are a poor description. Most metals' empty p shells aren't projected on, so their neighbours' counts and shares take in part of that weight."]}, "run_times": {"this_property": ["Our DFT code, r²SCAN single point with density of states (10 atoms, 140 k-points, 1,200-point k-mesh for the density of states): 27 s on 16 vCPUs (Intel Xeon)."]}}